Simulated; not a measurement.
{"material": "amorphous Si₆₃Y₁₉Mg₁₈ oxynitride with 36% N", "family": "silicate, aluminate and oxynitride glasses", "design": {"Al": 0, "Mg": 18, "Sr": 0, "La": 0, "Y": 19, "Sc": 0, "Ta": 0, "Ti": 0, "nitrogen": 36}, "nominal_atomic_percent": {"Si": 25.59, "Y": 7.72, "Mg": 7.31, "O": 38.0, "N": 21.38}, "method": "One small cell of this glass, which a learned potential quenched from the melt. r²SCAN in the DFT code relaxed the atoms without spin, in a cell whose volume the potential had set, and HSE06 was run on the result. A gap lies between a cell's highest filled and lowest empty levels at Γ, so tail and defect states count. The formation energy is from the elements' crystals and O₂ and N₂ molecules, with no correction. The quench is many orders of magnitude faster than any real melt's, and the glass has no hydrogen or pores, so a deposited film may be denser or lighter. This composition may crystallise, unmix or lose nitrogen when it is really melted.", "check_against_measurements": "None of these values has been checked against measurements.", "atoms_in_the_cell": {"Mg": 6, "N": 18, "O": 30, "Si": 21, "Y": 6}, "shows_crystalline_order": false, "formation_energy_ev_per_atom": -2.358, "r2scan_gap_ev": 3.674, "hse06_gap_ev": 4.58, "relaxation": {"converged": true, "steps": 11, "energy_change_ev": -0.138, "largest_force_left_ev_per_angstrom": 0.036}, "structure_from_the_learned_potential": {"cubic_cell_side_angstrom": 10.04, "positions_angstrom": {"Mg": [[5.841, 6.214, 2.417], [6.427, 2.733, 9.973], [5.651, 7.833, 5.886], [3.054, 2.126, 0.939], [0.022, 7.673, 5.268], [3.738, 0.02, 6.064]], "N": [[3.49, 5.791, 8.106], [0.756, 5.317, 8.803], [7.149, 1.91, 4.689], [4.253, 3.348, 5.184], [2.879, 5.748, 5.44], [2.529, 7.5, 3.189], [2.656, 1.025, 9.037], [7.824, 6.253, 1.65], [0.6, 5.566, 1.777], [5.661, 6.471, 9.971], [6.083, 6.358, 7.185], [1.893, 0.706, 6.324], [2.304, 3.827, 0.062], [8.935, 4.104, 3.487], [2.144, 3.425, 7.206], [8.376, 5.886, 8.825], [7.362, 8.408, 9.854], [7.589, 2.228, 1.822]], "O": [[5.001, 1.396, 0.21], [1.267, 7.164, 6.982], [1.647, 3.742, 4.351], [3.948, 5.116, 2.985], [6.711, 9.542, 6.138], [4.618, 9.086, 9.199], [0.497, 8.317, 1.716], [3.907, 9.798, 4.105], [3.748, 8.12, 6.5], [9.581, 3.396, 0.321], [7.396, 9.583, 3.551], [1.153, 9.583, 4.094], [6.221, 4.105, 3.331], [7.839, 4.33, 6.645], [8.949, 6.796, 6.679], [9.354, 0.572, 0.537], [9.195, 9.823, 5.674], [5.113, 6.985, 4.161], [2.365, 7.297, 0.423], [7.529, 2.025, 8.428], [4.816, 1.084, 7.448], [0.185, 1.54, 8.106], [0.425, 2.224, 2.356], [9.976, 1.981, 4.872], [9.258, 6.948, 3.686], [5.583, 4.069, 8.665], [2.721, 0.053, 1.845], [5.473, 8.543, 1.694], [9.954, 8.273, 8.789], [4.273, 2.491, 2.526]], "Si": [[5.648, 8.232, 0.104], [0.621, 0.567, 5.286], [1.558, 7.044, 1.789], [3.592, 6.405, 4.01], [9.107, 5.679, 2.679], [10.0, 6.758, 8.127], [2.731, 3.998, 5.598], [4.613, 3.682, 3.56], [7.662, 5.856, 7.232], [5.181, 5.662, 8.477], [4.317, 0.663, 8.936], [7.458, 6.624, 0.004], [0.818, 4.56, 0.398], [0.286, 3.112, 3.757], [9.201, 2.029, 1.273], [7.507, 3.024, 3.376], [2.594, 9.272, 3.261], [2.885, 6.79, 6.81], [2.359, 4.567, 8.561], [1.788, 1.686, 7.684], [7.598, 0.266, 5.009]], "Y": [[1.556, 9.258, 10.019], [5.405, 0.522, 2.572], [6.042, 2.821, 6.656], [9.219, 3.455, 8.098], [8.446, 9.995, 8.423], [8.461, 8.625, 1.944]]}}, "structure_relaxed_by_dft": {"cubic_cell_side_angstrom": 10.04, "positions_angstrom": {"Mg": [[5.755, 6.413, 2.353], [6.423, 2.74, 9.998], [5.64, 7.786, 5.883], [3.032, 2.098, 0.928], [0.003, 7.666, 5.314], [3.766, 0.014, 6.03]], "N": [[3.469, 5.787, 8.12], [0.757, 5.319, 8.806], [7.138, 1.906, 4.701], [4.224, 3.32, 5.17], [2.89, 5.734, 5.457], [2.514, 7.505, 3.224], [2.677, 1.02, 9.011], [7.83, 6.315, 1.675], [0.593, 5.553, 1.8], [5.665, 6.474, 9.972], [6.061, 6.312, 7.18], [1.896, 0.693, 6.293], [2.294, 3.813, 0.069], [8.901, 4.135, 3.527], [2.137, 3.408, 7.212], [8.351, 5.898, 8.848], [7.324, 8.442, 9.89], [7.56, 2.301, 1.841]], "O": [[5.053, 1.342, 0.191], [1.273, 7.179, 6.998], [1.629, 3.765, 4.347], [3.907, 5.122, 2.992], [6.685, 9.484, 6.012], [4.528, 9.059, 9.223], [0.594, 8.296, 1.61], [3.903, 9.811, 4.073], [3.743, 8.111, 6.503], [9.566, 3.43, 0.327], [7.41, 9.63, 3.457], [1.16, 9.68, 3.986], [6.19, 4.111, 3.387], [7.842, 4.319, 6.67], [8.949, 6.757, 6.699], [9.31, 0.621, 0.596], [9.204, 9.798, 5.566], [5.087, 7.004, 4.162], [2.514, 7.136, 0.514], [7.554, 2.044, 8.478], [4.866, 1.055, 7.443], [0.195, 1.534, 8.095], [0.407, 2.273, 2.375], [9.966, 2.003, 4.883], [9.305, 6.98, 3.684], [5.546, 4.05, 8.694], [2.771, 0.017, 1.789], [5.39, 8.506, 1.694], [9.985, 8.256, 8.823], [4.274, 2.504, 2.492]], "Si": [[5.609, 8.229, 0.109], [0.63, 0.579, 5.235], [1.591, 6.999, 1.821], [3.581, 6.401, 4.03], [9.099, 5.695, 2.697], [9.977, 6.745, 8.149], [2.72, 3.981, 5.603], [4.583, 3.688, 3.55], [7.644, 5.837, 7.262], [5.159, 5.646, 8.489], [4.331, 0.66, 8.92], [7.453, 6.648, 0.023], [0.817, 4.568, 0.405], [0.26, 3.144, 3.78], [9.173, 2.092, 1.303], [7.471, 3.054, 3.409], [2.602, 9.277, 3.228], [2.883, 6.78, 6.816], [2.348, 4.555, 8.57], [1.792, 1.66, 7.669], [7.592, 0.247, 4.946]], "Y": [[1.806, 9.063, 9.937], [5.389, 0.522, 2.541], [6.021, 2.853, 6.651], [9.252, 3.458, 8.085], [8.511, 0.011, 8.589], [8.563, 8.639, 1.939]]}}, "run_times": ["a learned potential's quench at 7 K/ps in LAMMPS, 4 melts to a run, 4 runs (399 to 401 atoms): 4,289 to 5,832 s each on 4 vCPUs (AMD EPYC).", "a learned potential's quench of 6 small cells in LAMMPS (81 atoms): 227 s on 4 vCPUs (Intel Xeon).", "r²SCAN relaxation, 6 runs (79 to 81 atoms): 38 to 175 s each on 16 vCPUs (Intel Xeon).", "r²SCAN single point, 6 runs (79 to 81 atoms): 6 to 12 s each on 16 vCPUs (AMD EPYC, Intel Xeon).", "HSE06 single point, 6 runs (79 to 81 atoms): 14 to 34 s each on 16 vCPUs (AMD EPYC, Intel Xeon)."]}